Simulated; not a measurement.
{"material": "C2/m Pt₃Si(11-1) on R-3 MgPSe₃(0001)", "family": "metals on semiconductors and insulators", "design": {"substrate": "MgPSe3", "film": "Pt3Si", "fit": 1}, "method": "One abrupt interface between two stoichiometric slabs in vacuum, at 0 K, with the film strained to the substrate. Indices are on the axes of each space group's standard setting. Each crystal was relaxed beforehand in r²SCAN+rVV10 in VASP. The learned potential PET-MAD ranked its faces and endings, and with D3 chose the arrangement, and but for magnetic metals and some other magnets set the film's thinning and inner displacements and each slab's far face, which DFT holds as they are. r²SCAN+rVV10 in our DFT code (PAW, 480 eV, dipole correction) relaxed up to 6 Å on each side of the interface, and the same atoms of each slab alone, for up to three pairs of endings. The values are those of the pair with the highest work of separation less the cost of its two cuts, which is the potential's less what the bare slabs gain in DFT. Band edges are those of the unstrained bulk crystals in HSE06, plus any spin–orbit shift from r²SCAN in VASP, lined up by the atoms' potentials in each slab's middle, and followed to the interface along any field there.", "check_against_measurements": {"summary": "The barriers were compared with published measurements on 249 pairs, whatever face was measured and with a pair's two barriers related by its measured gap, and were 0.45 eV off for electrons and 0.53 for holes (root mean square), with the largest misses on wide gaps. Their differences between two substrates under one metal beat predicting none, though for electrons only narrowly without the gaps of over 5 eV, but those between two metals on one substrate didn't: they were 0.44 eV off against 0.38, though 70% of those measured at 0.2 eV or more had the right sign. The works were compared with those of 62 pairs, mostly from liquid drops on ceramics or glass and then raised by 28% (the median by which the solid metals' calculated surface energies exceed their liquids' measured surface tensions), and were 0.76 J/m² too high on average, most of all on nitrides, SiC and diamond, and their differences were worse than predicting none (1.04 against 0.54 J/m²). The dipole is unchecked. Where two metals' barriers were calculated to differ by 0.65 eV or more, the measured difference was typically a third of that, so a ranking of metals is the calculation's, and may not hold in real contacts. The 25 electron barriers that were calculated at 0.6 eV or less, with 1.5 eV or more for holes, were 0.5 eV too low on average. About a fifth of the library was added after this comparison: most of its magnets, ordered alloys and semimetals, every crystal of over 24 atoms, and those with Pr, Nd or a noble gas. Eleven electron barriers with those metals, seven of them Cr's, were then 0.77 eV off, or 0.43 without Cr on BN, which was 2.2 eV too low. Three more were stopped unfinished.", "properties": {"electron barrier": {"bar": "missed, with an error in a change of substrate of 0.63 eV, against a bar of 0.40 and 1.31 for predicting no change", "least_change_taken_as_resolved": "0.65 eV"}, "hole barrier": {"bar": "missed, with an error in a change of substrate of 0.80 eV, against a bar of 0.40 and 1.71 for predicting no change", "least_change_taken_as_resolved": "0.8 eV"}}, "failed": {"a barrier's change between two metals on one substrate": "an error of 0.44 eV, against a bar of 0.40 and 0.38 for predicting no change", "work of separation": "an error in a change of 1.04 J/m², against a bar of 0.45 and 0.54 for predicting no change"}}, "known_limit": "Against measurements of liquid metals on crystals with a gap, this method's works of separation did worse than predicting no change. They are those of ideal, clean faces, and can be many times the measured ones, above all on diamond, SiC and nitrides. Our DFT code often warns that a k-mesh, which is shifted off Γ, lacks the crystal's symmetry. For 107 bulk crystals with that warning, the HSE06 gaps were within 0.1 eV of VASP's. Its effect on the slabs is untested.", "warnings": ["Nothing tests how far the two crystals would react in time, or whether this interface could be grown. Other faces, endings or oxygen contents can give very different values."], "substrate": {"formula": "MgPSe3", "space_group": "R-3", "lattice_lengths_A": [6.392, 6.392, 20.19], "face": "(0001)", "cells_in_the_ending": 1, "outer_planes_before_relaxing": "Se₃, P at 0.6 Å, Mg₂ at 1.7 Å, P at 2.8 Å", "on_the_relaxed_bare_face": "each element's outermost atom lies at a depth of 0.0 Å for Se, 0.6 Å for P and 1.7 Å for Mg", "hse06_gap_eV": 3.0, "r2scan_rvv10_gap_without_spin_orbit_coupling_eV": 2.45, "spin_orbit_coupling_included": true, "bare_ionisation_energy_eV": 6.61, "bare_electron_affinity_eV": 3.61}, "film": {"formula": "Pt3Si", "space_group": "C2/m", "lattice_lengths_A": [7.682, 7.844, 5.382], "face": "(11-1)", "cells_in_the_ending": 1, "outer_planes_before_relaxing": "Pt, Pt₂Si at 0.7 Å, Pt₂Si at 2.5 Å", "on_the_relaxed_bare_face": "each element's outermost atom lies at a depth of 0.0 Å for Pt and 0.2 Å for Si", "note": "The lattice lengths are the unstrained crystal's, and the bare levels the strained film's.", "bare_work_function_eV": 5.41}, "fit": "4 cells of Pt₃Si(11-1) on 3 of MgPSe₃(0001), with [112] along [10-10], in 106.1 Å² and 186 atoms; the film is strained by +1.0% and −1.7% in the plane and +0.5% along its normal", "values": {"electron_barrier_eV": 1.6, "hole_barrier_eV": 1.4, "work_of_separation_J_per_m2": 0.86, "shortest_distance_across_A": 2.3, "interface_dipole_eV": 0.2}, "standard_errors": {}, "definitions": {"electron_barrier_eV": "The substrate's conduction edge less the Fermi level.", "hole_barrier_eV": "The Fermi level less the substrate's valence edge.", "work_of_separation_J_per_m2": "The energy to part the interface into two relaxed slabs, with the film still strained.", "shortest_distance_across_A": "The shortest distance between an atom of the substrate and one of the film.", "interface_dipole_eV": "How far joining raises the film's levels against the substrate's, from where a common vacuum level puts them."}, "search": ["the learned potential PET-MAD, with D3's dispersion, relaxed 64 placings of 2 pairs of endings, and has a work of separation of 0.85 J/m² for this one", "MgPSe₃ ends, before relaxing and in one cell of its face, in Se₃, P at 0.6 Å, Mg₂ at 1.7 Å, P at 2.8 Å", "Pt₃Si ends, before relaxing and in one cell of its face, in Pt, Pt₂Si at 0.7 Å, Pt₂Si at 2.5 Å"], "other_endings": ["in the same DFT with Pt₃Si ending in Pt₂Si, Pt at 0.8 Å, Pt at 2.0 Å, Pt₂Si at 2.7 Å, which ranks 0.04 J/m² behind: electron barrier 1.50 eV, hole barrier 1.50 eV, dipole +0.34 eV and work of separation 0.87 J/m², with a bare work function of 5.44 eV for Pt₃Si and Pt–P nearest across (its joined cell's furthest atom, of Pt, moved 1.04 Å)"], "bonding": "shortest distance across 2.30 Å (Pt–P, the film's atom first); contacts within 1.17 times their covalent radii and 0.7 Å of both atoms' shortest: Pt–P 1.9 per nm² at 2.30–2.33 Å, Pt–Se 6.6 per nm² at 2.48–2.72 Å", "structure": {"cell_A": [[0.0, 11.071, 0.0], [-9.588, -5.535, 0.0], [0.0, 0.0, 44.8]], "symbols": "Se Se Se P Mg Mg P Se Se Se Se Se Se P Mg Mg P Se Se Se Se Se Se P Mg Mg P Se Se Se Se Se Se P Mg Mg P Se Se Se Se Se Se P Mg Mg P Se Se Se Se Se Se P Mg Mg P Se Se Se Se Se Se P Mg Mg P Se Se Se Se Se Se P Mg Mg P Se Se Se Se Se Se P Mg Mg P Se Se Se Pt Pt Si Pt Pt Si Pt Pt Pt Pt Si Pt Pt Si Pt Pt Pt Pt Si Pt Pt Si Pt Pt Pt Pt Si Pt Pt Si Pt Pt Pt Pt Si Pt Pt Si Pt Pt Pt Pt Si Pt Pt Si Pt Pt Pt Pt Si Pt Pt Si Pt Pt Pt Pt Si Pt Pt Si Pt Pt Pt Pt Si Pt Pt Si Pt Pt Pt Pt Si Pt Pt Si Pt Pt Pt Pt Si Pt Pt Si Pt Pt Pt Pt Si Pt Pt Si Pt Pt", "substrate_atoms": 90, "positions_from_the_learned_potential_A": [[-2.15, 3.67, 6.99], [-2.14, 0.02, 6.99], [-5.31, 1.84, 6.99], [-3.2, 1.84, 7.59], [-6.4, 3.69, 8.69], [-6.4, 0.0, 8.71], [-3.2, 1.85, 9.8], [-4.24, 0.02, 10.41], [-4.26, 3.67, 10.41], [-1.09, 1.86, 10.41], [-5.36, 1.84, 13.69], [-8.51, 3.72, 13.69], [-5.3, 5.51, 13.69], [-6.39, 0.0, 14.3], [-3.2, 1.85, 15.38], [-6.39, 3.69, 15.43], [-3.2, 5.54, 16.51], [-4.23, 3.7, 17.12], [-1.07, 1.82, 17.12], [-4.28, 0.02, 17.12], [-5.37, 5.53, 20.57], [-5.38, 2.01, 20.37], [-8.43, 3.75, 20.43], [-6.41, 3.72, 21.37], [-3.25, 5.54, 22.12], [-3.25, 1.82, 21.9], [-6.44, 3.62, 23.91], [-7.55, 1.67, 23.64], [-7.68, 5.61, 23.85], [-4.12, 3.53, 23.8], [-5.34, -1.86, 6.99], [-5.34, 5.55, 6.99], [-8.5, -3.7, 6.99], [-6.39, 7.38, 7.59], [-0.0, 3.69, 8.69], [-0.0, 0.0, 8.71], [-6.39, -3.69, 9.8], [-7.44, 5.55, 10.41], [-7.46, -1.87, 10.41], [-4.28, 7.39, 10.41], [-8.55, -3.7, 13.69], [-2.12, 3.72, 13.69], [-8.5, -0.02, 13.69], [-9.59, -5.54, 14.3], [-6.39, 7.38, 15.38], [-9.59, -1.85, 15.43], [-6.39, -0.0, 16.51], [-7.43, -1.84, 17.12], [-4.27, 7.35, 17.12], [-7.48, 5.56, 17.12], [-8.6, -0.04, 20.37], [-8.56, -3.62, 20.47], [-2.1, 3.73, 20.46], [-0.02, 3.71, 21.15], [-6.38, 0.08, 21.82], [-6.43, -3.7, 22.1], [-0.02, 3.72, 23.41], [-1.17, 1.75, 23.77], [-1.11, 5.71, 23.77], [-7.33, -1.75, 23.72], [-8.54, 3.67, 6.99], [-8.53, 0.02, 6.99], [-2.11, 7.37, 6.99], [-0.0, 7.38, 7.59], [-3.2, -1.84, 8.69], [-3.2, 5.54, 8.71], [-0.0, 7.38, 9.8], [-1.05, 5.55, 10.41], [-1.06, 9.2, 10.41], [-7.48, 1.86, 10.41], [-2.16, 7.37, 13.69], [-5.32, -1.82, 13.69], [-2.11, -0.02, 13.69], [-3.2, 5.54, 14.3], [-0.0, 7.38, 15.38], [-3.2, -1.85, 15.43], [-0.0, 11.07, 16.51], [-1.04, 9.23, 17.12], [-7.47, 1.82, 17.12], [-1.09, 5.56, 17.12], [-2.15, -0.04, 20.29], [-2.17, 7.36, 20.38], [-5.33, -1.9, 20.33], [-3.22, 9.21, 20.91], [-0.03, 11.05, 21.98], [-9.56, 1.94, 21.93], [-3.21, -1.79, 23.1], [-4.28, 7.51, 23.87], [-4.32, 0.03, 23.6], [-1.09, 9.26, 23.78], [-2.35, 4.16, 37.81], [-5.12, 5.0, 37.58], [-5.15, -2.95, 37.55], [-3.06, 6.91, 37.37], [-4.0, -2.06, 35.57], [-1.75, 8.22, 35.73], [-1.78, 5.17, 35.41], [-4.3, 6.25, 34.9], [-1.19, 7.14, 33.64], [-3.65, 8.23, 33.02], [-3.68, 5.12, 32.96], [-1.4, 4.32, 32.85], [-2.63, 6.36, 31.2], [-5.13, -2.74, 31.08], [-5.15, -0.34, 31.03], [-2.81, 9.11, 30.38], [-4.49, 7.18, 29.17], [-2.24, 5.57, 28.62], [-2.28, 8.08, 28.28], [-4.8, -1.17, 28.4], [-0.9, 3.73, 26.78], [-3.66, 5.4, 26.67], [-3.67, 8.35, 26.36], [-1.56, 6.29, 26.11], [-2.35, 9.69, 37.81], [-5.12, -0.54, 37.58], [-5.15, 2.58, 37.55], [-3.06, 1.37, 37.37], [-4.0, 3.48, 35.57], [-1.75, 2.68, 35.73], [-1.78, -0.37, 35.41], [-4.3, 0.72, 34.9], [-1.19, 1.6, 33.64], [-3.65, 2.69, 33.02], [-3.68, -0.42, 32.96], [-1.4, 9.85, 32.85], [-2.63, 0.83, 31.2], [-5.13, 2.79, 31.08], [-5.16, 5.22, 31.07], [-2.81, 3.54, 30.39], [-4.52, 1.63, 29.16], [-2.27, -0.0, 28.53], [-2.35, 2.46, 28.29], [-4.8, 4.37, 28.53], [-0.93, 9.21, 26.47], [-3.61, -0.25, 26.49], [-3.65, 3.03, 26.32], [-1.64, 1.0, 26.11], [-7.14, 6.93, 37.81], [-0.33, 2.23, 37.58], [-0.36, 5.35, 37.55], [-7.86, -1.39, 37.37], [-8.8, 0.71, 35.57], [-6.54, -0.09, 35.73], [-6.58, -3.14, 35.41], [-9.1, -2.05, 34.9], [-5.99, -1.16, 33.64], [-8.44, -0.08, 33.02], [-8.48, -3.19, 32.96], [-6.19, 7.09, 32.85], [-7.42, -1.94, 31.2], [-0.34, 5.56, 31.08], [-0.37, 8.0, 31.06], [-7.62, 0.77, 30.43], [-9.3, -1.12, 29.17], [-7.03, -2.77, 28.62], [-7.02, -0.29, 28.4], [-0.06, 7.21, 28.5], [-5.77, 6.5, 26.8], [-8.47, -3.04, 26.68], [-8.41, 0.15, 26.55], [-6.58, -1.86, 26.09], [-7.14, 1.39, 37.81], [-0.33, 7.77, 37.58], [-0.36, -0.18, 37.55], [-7.86, 4.14, 37.37], [-8.8, -4.83, 35.57], [-6.54, 5.45, 35.73], [-6.58, 2.4, 35.41], [-9.1, 3.49, 34.9], [-5.99, 4.37, 33.64], [-8.44, 5.46, 33.02], [-8.48, 2.35, 32.96], [-6.19, 1.55, 32.85], [-7.42, 3.6, 31.2], [-0.34, 0.03, 31.08], [-0.36, 2.45, 31.07], [-7.62, 6.3, 30.4], [-9.36, 4.42, 29.08], [-7.05, 2.76, 28.67], [-7.09, 5.19, 28.37], [-0.04, 1.6, 28.53], [-5.67, 0.97, 26.74], [-8.42, 2.53, 26.61], [-8.43, 5.67, 26.36], [-6.4, 3.64, 26.22]], "relaxed_positions_A": [[-2.15, 3.67, 6.99], [-2.14, 0.02, 6.99], [-5.31, 1.84, 6.99], [-3.2, 1.84, 7.59], [-6.4, 3.69, 8.69], [-6.4, 0.0, 8.71], [-3.2, 1.85, 9.8], [-4.24, 0.02, 10.41], [-4.26, 3.67, 10.41], [-1.09, 1.86, 10.41], [-5.36, 1.84, 13.69], [-8.51, 3.72, 13.69], [-5.3, 5.51, 13.69], [-6.39, 0.0, 14.3], [-3.2, 1.85, 15.38], [-6.39, 3.69, 15.43], [-3.2, 5.54, 16.51], [-4.23, 3.7, 17.12], [-1.07, 1.82, 17.12], [-4.28, 0.02, 17.12], [-5.44, 5.59, 20.62], [-5.43, 2.03, 20.4], [-8.49, 3.77, 20.44], [-6.46, 3.75, 21.37], [-3.28, 5.52, 22.09], [-3.27, 1.85, 21.9], [-6.48, 3.66, 23.91], [-7.59, 1.71, 23.67], [-7.75, 5.62, 23.83], [-4.16, 3.55, 23.78], [-5.34, -1.86, 6.99], [-5.34, 5.55, 6.99], [-8.5, -3.7, 6.99], [-6.39, 7.38, 7.59], [-0.0, 3.69, 8.69], [-0.0, 0.0, 8.71], [-6.39, -3.69, 9.8], [-7.44, 5.55, 10.41], [-7.46, -1.87, 10.41], [-4.28, 7.39, 10.41], [-8.55, -3.7, 13.69], [-2.12, 3.72, 13.69], [-8.5, -0.02, 13.69], [-9.59, -5.54, 14.3], [-6.39, 7.38, 15.38], [-9.59, -1.85, 15.43], [-6.39, 0.0, 16.51], [-7.43, -1.84, 17.12], [-4.27, 7.35, 17.12], [-7.48, 5.56, 17.12], [-8.66, -0.05, 20.4], [-8.62, -3.55, 20.5], [-2.12, 3.74, 20.49], [-0.07, 3.75, 21.4], [-6.48, 0.09, 21.85], [-6.56, -3.63, 22.15], [-0.23, 3.77, 24.18], [-1.26, 1.7, 23.76], [-1.22, 5.83, 23.75], [-7.44, -1.69, 23.85], [-8.54, 3.67, 6.99], [-8.53, 0.02, 6.99], [-2.11, 7.37, 6.99], [-0.0, 7.38, 7.59], [-3.2, -1.84, 8.69], [-3.2, 5.54, 8.71], [-0.0, 7.38, 9.8], [-1.05, 5.55, 10.41], [-1.06, 9.2, 10.41], [-7.48, 1.86, 10.41], [-2.16, 7.37, 13.69], [-5.32, -1.82, 13.69], [-2.11, -0.02, 13.69], [-3.2, 5.54, 14.3], [0.0, 7.38, 15.38], [-3.2, -1.85, 15.43], [0.0, 11.07, 16.51], [-1.04, 9.23, 17.12], [-7.47, 1.82, 17.12], [-1.09, 5.56, 17.12], [-2.21, -0.02, 20.28], [-2.21, 7.39, 20.38], [-5.38, -1.88, 20.36], [-3.26, 9.23, 20.92], [-0.07, 11.11, 21.94], [-9.58, 1.91, 21.91], [-3.27, -1.79, 23.14], [-4.37, 7.52, 23.88], [-4.37, 0.05, 23.6], [-1.13, 9.29, 23.78], [-2.28, 4.1, 37.77], [-5.06, 4.95, 37.54], [-5.08, -3.01, 37.51], [-3.0, 6.85, 37.33], [-3.94, -2.11, 35.53], [-1.69, 8.16, 35.69], [-1.72, 5.11, 35.37], [-4.24, 6.2, 34.86], [-1.13, 7.08, 33.6], [-3.59, 8.17, 32.98], [-3.62, 5.06, 32.92], [-1.33, 4.26, 32.81], [-2.56, 6.31, 31.16], [-5.07, -2.8, 31.04], [-5.1, -0.37, 31.0], [-2.78, 9.06, 30.36], [-4.39, 7.11, 29.12], [-2.16, 5.4, 28.58], [-2.23, 8.02, 28.26], [-4.77, -1.19, 28.39], [-0.67, 3.75, 26.47], [-3.61, 5.36, 26.63], [-3.67, 8.37, 26.37], [-1.57, 6.39, 26.15], [-2.28, 9.64, 37.77], [-5.06, -0.59, 37.54], [-5.08, 2.53, 37.51], [-3.0, 1.32, 37.33], [-3.94, 3.42, 35.53], [-1.69, 2.63, 35.69], [-1.72, -0.42, 35.37], [-4.24, 0.66, 34.86], [-1.13, 1.55, 33.6], [-3.59, 2.64, 32.98], [-3.62, -0.47, 32.92], [-1.33, 9.8, 32.81], [-2.56, 0.77, 31.16], [-5.07, 2.74, 31.04], [-5.11, 5.17, 31.02], [-2.76, 3.5, 30.4], [-4.43, 1.57, 29.12], [-2.21, -0.09, 28.51], [-2.27, 2.46, 28.28], [-4.76, 4.32, 28.49], [-0.92, 9.26, 26.45], [-3.6, -0.23, 26.48], [-3.56, 3.0, 26.34], [-1.61, 0.99, 26.12], [-7.08, 6.87, 37.77], [-0.26, 2.18, 37.54], [-0.29, 5.3, 37.51], [-7.79, -1.45, 37.33], [-8.73, 0.65, 35.53], [-6.48, -0.14, 35.69], [-6.51, -3.19, 35.37], [-9.03, -2.1, 34.86], [-5.92, -1.22, 33.6], [-8.38, -0.13, 32.98], [-8.41, -3.24, 32.92], [-6.12, 7.03, 32.81], [-7.36, -1.99, 31.16], [-0.27, 5.51, 31.04], [-0.33, 7.97, 31.01], [-7.59, 0.71, 30.4], [-9.24, -1.21, 29.1], [-6.94, -2.87, 28.63], [-7.0, -0.35, 28.35], [-0.03, 7.16, 28.47], [-5.71, 6.5, 26.73], [-8.31, -3.1, 26.68], [-8.34, 0.24, 26.49], [-6.48, -1.81, 26.13], [-7.08, 1.34, 37.77], [-0.26, 7.71, 37.54], [-0.29, -0.24, 37.51], [-7.79, 4.09, 37.33], [-8.73, -4.88, 35.53], [-6.48, 5.39, 35.69], [-6.51, 2.34, 35.37], [-9.03, 3.43, 34.86], [-5.92, 4.32, 33.6], [-8.38, 5.4, 32.98], [-8.41, 2.29, 32.92], [-6.12, 1.5, 32.81], [-7.36, 3.54, 31.16], [-0.27, -0.03, 31.04], [-0.31, 2.4, 31.02], [-7.59, 6.25, 30.39], [-9.27, 4.36, 29.02], [-6.98, 2.67, 28.64], [-7.02, 5.17, 28.35], [-0.03, 1.59, 28.47], [-5.63, 1.0, 26.7], [-8.4, 2.61, 26.63], [-8.42, 5.65, 26.35], [-6.35, 3.68, 26.21]], "largest_force_eV_per_A": 0.034}, "run_times": ["structure search with the learned potential PET-MAD and D3 (186 atoms): 570 s on 16 vCPUs (AMD EPYC).", "r²SCAN+rVV10 potentials and edges of a bulk crystal in our DFT code (10 atoms): 7 s on 16 vCPUs (AMD EPYC).", "HSE06 band edges of a bulk crystal in our DFT code (10 atoms): 19 s on 16 vCPUs (Intel Xeon).", "r²SCAN+rVV10 relaxation of a slab in our DFT code, 5 runs (90 to 186 atoms): 91 to 2,482 s each on 16 vCPUs (Intel Xeon).", "r²SCAN+rVV10 single point of a slab in our DFT code, 2 runs (186 atoms): 251 to 350 s each on 60 vCPUs (Intel Xeon).", "r²SCAN+rVV10 single point of a slab in our DFT code, 3 runs (90 to 96 atoms): 171 to 540 s each on 16 vCPUs (Intel Xeon)."]}